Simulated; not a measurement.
{"formula": "FrSm(SeO4)2", "space_group": "P-3", "property": "effective masses", "method": {"name": "r²SCAN without spin–orbit coupling or phonons, as the bare bands' conductivity masses, averaged over each edge's carriers at 300 K", "program": "Our DFT code and BoltzTraP2 26.3.1"}, "notes": ["A carrier's mass is the harmonic mean over directions.", "The distance to the next band is the least at one k-point, among the states within 0.1 eV of the edge.", "Spin–orbit coupling on its heavy atoms can change the masses markedly.", "Real 4f levels, which are left out, can lie within the gap, and then take the place of a band edge.", "The remaining notes are on the crystal's structure and ground state.", "Nearly all the compounds of Fr from which the hull is built are copies of like elements' compounds, so a missing competing phase is likelier than usual.", "Sm is calculated as trivalent, with its 4f electrons held in the core, so their moment and levels are left out. Its PAW file is pslibrary's, regenerated with an added f projector that was set by agreement with VASP.", "Sm's empty 4f level may really lie below the conduction band, and narrow the gap.", "The gap in r²SCAN is usually too narrow, unless a real 4f level lies inside it.", "The ground state's values with spin–orbit coupling are our DFT code's without it, plus the changes that VASP finds in r²SCAN, since our DFT code can't add it with our PAW files that hold 4f electrons in the core."], "caution": "Some of these results are doubtful; see the notes after them.", "structure": {"cell": {"a": 5.556, "c": 9.152}, "sites": [["Fr", "1a", 0, 0, 0], ["Sm", "1b", 0, 0, 0.5], ["Se", "2d", "1/3", "2/3", 0.282], ["O", "2d", "1/3", "2/3", 0.1054], ["O", "6g", 0.0893, 0.3639, 0.3456]], "relaxed_in": "r²SCAN", "starting_structure": "a guess, made by putting other elements into another crystal's structure, with its cell estimated from like compounds, by learned potentials and a fit to DFT's volumes"}, "values": {"electron_mass_mₑ": 0.59, "electron_masses_by_direction_mₑ": {"in the ab plane": 0.57, "along c": 0.64}, "electron_density_of_states_mass_mₑ": 0.58, "effective_density_of_conduction_states_at_300_K_per_cm3": 1.1e+19, "conduction_bottom_at": "Γ", "distance_to_the_next_conduction_band_eV": 1.17, "hole_mass_mₑ": 8.4, "hole_masses_by_direction_mₑ": {"in the ab plane": 7.2, "along c": 12}, "hole_density_of_states_mass_mₑ": 13, "effective_density_of_valence_states_at_300_K_per_cm3": 1.2e+21, "valence_top_at": "Γ", "distance_to_the_next_valence_band_eV": 0.0}, "ground_state": {"method": "r²SCAN", "program": "our DFT code", "energy_above_hull_meV_per_atom": 0, "magnetic_order_without_4f_moments": "none"}, "notes_on_the_results": {"notes": ["Two bands meet at the valence top, to within 5 meV."], "on_the_method": {"known_error": "We have no test on bands as narrow as its holes', whose masses depend strongly on the functional, and whose real carriers often hop as small polarons."}}, "run_times": {"this_property": ["Our DFT code, r²SCAN single point with band energies (12 atoms, 48 k-points, bands at 52 k-points): 33 s on 4 vCPUs (Intel Xeon).", "Our DFT code, r²SCAN single point with band energies, 4 runs (12 atoms, 48 k-points): from 12 s (bands at 106 k-points) to 27 s (bands at 320 k-points) on 16 vCPUs (Intel Xeon), summing to 83 s.", "BoltzTraP2, band interpolation and Boltzmann transport (12 atoms, 7 bands, 411 irreducible k-points): 5 s on 4 vCPUs (AMD EPYC).", "Together these used 25 vCPU-minutes."]}}